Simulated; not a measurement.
{"property": "segregation of a dopant, solute or vacancy to a planar fault", "host": "Ge", "host_structure": "diamond-cubic", "fault": "coherent twin boundary on (1 1 1)", "guest": "interstitial Cr, at a charge of +1", "series": ["Interstitials at the coherent twin boundary on (1 1 1) in diamond-cubic Ge"], "definition": "A segregation energy is that of the cell with the guest at a site, less that with it at the reference, 7.0 Å from the fault's middle. A negative one means that the fault binds the guest. The cell has a uniform background of opposite charge, and no free carriers. The record is for this charge alone, which needn't be the stable one.", "method": "r²SCAN in VASP 6.6.1, with plane waves and PAW, in a fixed periodic cell of 240 sites, in which the faults lie 16 Å apart and the guest 13.9 Å from its images. The learned potential PET-MAD, which knows no charge, relaxed 17 starts, in the empty spheres and bonds near the fault and far from it. r²SCAN relaxed every atom from 13 starts, among them the potential's lowest forms, shaken and without symmetry. It took the PAW files Ge and Cr_pv, and our own optimiser moved the atoms. Any Bader charges are critic2's, on VASP's grid, and any moments are within the PAW spheres. The plane waves had a cutoff of 350 eV, with Gaussian smearing of 0.01 eV, and energies are taken to zero width. The k-mesh was 2×2×1, shifted off Γ. Each final structure was run with and without spin, unless it had closed shells and a gap of over 0.4 eV, and the lower state kept. HSE06 and PBEsol repeated the main sites as single points on r²SCAN's structures, at 350 and 350 eV. The structures were scaled by 1.004 for PBEsol, which brings the pure host to that functional's own volume. HSE06 began from r²SCAN's spin, at the one k-point (¼, ¼, ¼) and with a coarser grid for the orbitals, and its energies add r²SCAN's change from those to its own mesh and grid. There is no spin–orbit coupling, and no vibration or temperature. Neighbours are listed out to 3.00 Å, or to 1.22 times the nearest one's distance if that is more. The clean fault's and the perfect crystal's values are from smaller cells, with their own meshes and cutoffs. VASP's warning BRMIX is harmless where it comes from starting a charged cell with neutral atoms' densities.", "known_errors": "No segregation energy has been checked against a measurement. Wider or longer cells moved ten guests' energies by 0.003 eV (3%) on average, and at most by 0.019. A search with about three times the starts, and harder shakes, changed one of 32 cases drawn at random by over 0.01 eV: an interstitial H, by 0.08. None of those guests had a lone pair. Any checks and tests that are quoted were made in another program, our DFT code, on like cells. On 33 cases in semiconductors, the two programs' segregation energies differed on average by 0.005 eV (2%) in r²SCAN and 0.004 (2%) in HSE06, and at most by 0.04 of 1.5 eV.", "segregation_energy_on_the_lowest_site_found_in_the_fault's_own_layers_eV": {"r2SCAN": -0.071, "HSE06": -0.111, "PBEsol": -0.004}, "agreement": "A method is within 0.01 of zero, so the sign is unsure. They span 0.107, or 173% of their mean size.", "sites": [{"height_ang": 0.0, "segregation_energy_eV": {"r2SCAN": -0.071, "HSE06": -0.111, "PBEsol": -0.004}, "r2SCAN": {"neighbours_ang": "4 Ge at 2.694, 2 Ge at 2.697, 3 Ge at 3.129, 2 Ge at 3.133, 1 Ge at 3.138", "bader_charge_e": 0.8, "moment_muB": 3.98, "gap_on_a_mesh_that_misses_the_band_edges_eV": 0.62}}, {"height_ang": 0.0, "segregation_energy_eV": {"r2SCAN": 0.236}, "r2SCAN": {"neighbours_ang": "2 Ge at 2.413, 4 Ge at 2.659, 2 Ge at 2.669", "bader_charge_e": 0.7, "moment_muB": 3.64, "gap_on_a_mesh_that_misses_the_band_edges_eV": 0.6}}, {"height_ang": 2.87, "segregation_energy_eV": {"r2SCAN": -0.033}, "r2SCAN": {"neighbours_ang": "3 Ge at 2.573, 1 Ge at 2.586, 2 Ge at 2.870, 1 Ge at 2.873, 3 Ge at 2.885", "bader_charge_e": 0.7, "moment_muB": 3.86, "gap_on_a_mesh_that_misses_the_band_edges_eV": 0.75}}, {"height_ang": 3.71, "segregation_energy_eV": {"r2SCAN": -0.013}, "r2SCAN": {"neighbours_ang": "3 Ge at 2.576, 1 Ge at 2.587, 2 Ge at 2.869, 2 Ge at 2.875, 2 Ge at 2.880", "bader_charge_e": 0.7, "moment_muB": 3.86, "gap_on_a_mesh_that_misses_the_band_edges_eV": 0.81}}, {"height_ang": 6.97, "role": "the reference", "stands_at_eV": 0.0, "r2SCAN": {"neighbours_ang": "3 Ge at 2.577, 1 Ge at 2.580, 3 Ge at 2.873, 3 Ge at 2.879", "bader_charge_e": 0.7, "moment_muB": 3.86, "gap_on_a_mesh_that_misses_the_band_edges_eV": 0.8}}], "clean_fault_r2SCAN": {"energy_mJ_per_m2": 33.8, "expansion_along_the_normal_ang": 0.009, "volume_for_each_site_ang3": 22.92}, "perfect_crystal_r2SCAN": {"space_group": "Fd-3m (227)", "unstrained_cell_to_which_the_indices_refer": {"a_ang": 5.68, "b_ang": 5.68, "c_ang": 5.68, "alpha": 90.0, "beta": 90.0, "gamma": 90.0}, "bulk_modulus_at_fixed_shape_and_sites_GPa": 73, "unstrained_gap_on_its_own_denser_mesh_eV": 0.37}, "structures_r2SCAN": {"about": "The atoms are those nearest the guest, in Å from it, with z along the fault's normal.", "cell_ang": [[12.049, -6.957, 0.0], [0.0, 13.913, 0.0], [0.0, 0.0, 32.812]], "at_a_height_of_0.0_ang": ["Cr 0.000 0.000 0.000", "Ge -2.054 1.185 1.275", "Ge -2.053 1.184 -1.279", "Ge 2.059 1.183 1.274", "Ge 0.005 -2.377 1.273", "Ge 2.059 1.182 -1.279", "Ge 0.005 -2.376 -1.278", "Ge 0.003 2.334 2.081", "Ge -2.021 -1.172 2.081", "Ge 0.003 2.333 -2.086", "Ge -2.020 -1.172 -2.086", "Ge 2.029 -1.173 2.081", "Ge 2.029 -1.174 -2.087"], "at_the_reference": ["Cr 0.000 0.000 0.000", "Ge 0.004 -2.428 0.860", "Ge -2.101 1.220 0.860", "Ge 0.005 0.005 -2.579", "Ge 2.105 1.218 0.860", "Ge 0.004 -2.344 -1.660", "Ge -2.028 -1.169 1.665", "Ge -2.030 1.178 -1.660", "Ge 2.034 -1.170 1.665", "Ge 2.036 1.178 -1.659", "Ge 0.002 2.350 1.665"]}, "run_times": ["r²SCAN relaxation of the perfect crystal, in VASP (2 atoms): 169 s on 16 vCPUs (AMD EPYC).", "r²SCAN relaxation of a fault, with single points of it and of the perfect crystal, in VASP (20 atoms): 282 s on 32 vCPUs (AMD EPYC).", "a search of a guest's sites and forms on the learned potential PET-MAD (240 atoms): 215 s on 16 vCPUs (AMD EPYC).", "r²SCAN runs of the wide cell without a guest, in VASP, 2 runs (240 atoms): 989 to 3,998 s each on 32 vCPUs (AMD EPYC).", "r²SCAN relaxation and single point of a guest at one site, in VASP, 13 runs (241 atoms): 7,245 to 27,950 s each on 32 vCPUs (AMD EPYC, Intel Xeon).", "HSE06 single points on r²SCAN's structures, in VASP, 2 runs (241 atoms): 9,615 to 12,239 s each on 32 vCPUs (AMD EPYC).", "PBEsol search for the perfect crystal's volume, in VASP (2 atoms): 15 s on 16 vCPUs (AMD EPYC).", "PBEsol single points on r²SCAN's structures, in VASP, 2 runs (241 atoms): 2,818 to 6,298 s each on 32 vCPUs (AMD EPYC)."]}